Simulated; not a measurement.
{"material": "P6₃/mmc InSe(0001) on Fdd2 Ag₂O₃(110)", "family": "junctions of semiconductors and insulators", "design": {"substrate": "Ag2O3", "film": "InSe", "fit": 1}, "method": "One abrupt interface between two stoichiometric slabs in vacuum, at 0 K, with the film strained to the substrate. Indices are on the axes of each space group's standard setting. Each crystal was relaxed beforehand in r²SCAN+rVV10 in VASP. The learned potential PET-MAD ranked its faces and endings, and with D3 chose the arrangement, and but for magnetic metals and some other magnets set the film's thinning and inner displacements and each slab's far face, which DFT holds as they are. r²SCAN+rVV10 in our DFT code (PAW, 480 eV, dipole correction) relaxed up to 6 Å on each side of the interface, and the same atoms of each slab alone, for up to three pairs of endings. The values are those of the pair with the highest work of separation less the cost of its two cuts, which is the potential's less what the bare slabs gain in DFT. Band edges are those of the unstrained bulk crystals in HSE06, plus any spin–orbit shift from r²SCAN in VASP, lined up by the atoms' potentials in each slab's middle, and followed to the interface along any field there.", "check_against_measurements": {"summary": "The valence offsets were compared with published measurements on 103 pairs, whatever face was measured, and the conduction offsets on 40, many of them derived from measured gaps. They were 0.91 and 0.93 eV off (root mean square). Half of the valence offsets were within 0.38 eV, but 19 missed by over 1 eV, and the worst by 3.9 eV. Sorted afterwards, those with a face that is said to be made neutral by a partly filled plane, or with a warning of a field, did no better than predicting no change, and those with a gap of over 6 eV were about 1.2 eV off. The work and the dipole are unchecked. About a fifth of the library was added after this comparison: most of its magnets, ordered alloys and semimetals, every crystal of over 24 atoms, and those with Pr, Nd or a noble gas.", "properties": {"valence offset": {"bar": "missed, with a mean error in a change of 0.92 eV, against a bar of 0.35 and 1.76 for predicting no change", "least_change_taken_as_resolved": "0.95 eV"}, "conduction offset": {"bar": "missed, with a mean error in a change of 0.70 eV, against a bar of 0.35 and 1.42 for predicting no change", "least_change_taken_as_resolved": "0.95 eV"}}}, "known_limit": "Our DFT code often warns that a k-mesh, which is shifted off Γ, lacks the crystal's symmetry. For 107 bulk crystals with that warning, the HSE06 gaps were within 0.1 eV of VASP's. Its effect on the slabs is untested.", "warnings": ["Nothing tests how far the two crystals would react in time, or whether this interface could be grown. Other faces, endings or oxygen contents can give very different values."], "caution": "Some of these results are doubtful; see the notes after them.", "substrate": {"formula": "Ag2O3", "space_group": "Fdd2", "lattice_lengths_A": [10.478, 12.9, 3.621], "face": "(110)", "cells_in_the_ending": 1, "outer_planes_before_relaxing": "O, Ag at 0.7 Å, AgO₂ at 1.4 Å, AgO₂ at 2.7 Å (the cut goes through a plane of O₂, and leaves it partly filled, with O)", "on_the_relaxed_bare_face": "each element's outermost atom lies at a depth of 0.0 Å for O and 0.9 Å for Ag", "hse06_gap_eV": 1.7, "r2scan_rvv10_gap_without_spin_orbit_coupling_eV": 0.71, "spin_orbit_coupling_included": true, "bare_ionisation_energy_eV": 8.03, "bare_electron_affinity_eV": 6.33}, "film": {"formula": "InSe", "space_group": "P6_3/mmc", "lattice_lengths_A": [4.026, 4.026, 16.911], "face": "(0001)", "cells_in_the_ending": 1, "outer_planes_before_relaxing": "Se, In at 1.3 Å", "on_the_relaxed_bare_face": "each element's outermost atom lies at a depth of 0.0 Å for Se and 1.2 Å for In", "note": "The lattice lengths are the unstrained crystal's, and the bare levels the strained film's.", "hse06_gap_eV": 1.12, "r2scan_rvv10_gap_without_spin_orbit_coupling_eV": 0.81, "spin_orbit_coupling_included": true, "bare_ionisation_energy_eV": 5.73, "bare_electron_affinity_eV": 4.61}, "fit": "4 cells of InSe(0001) on 2 of Ag₂O₃(110), with [1-100] along [001], in 60.2 Å² and 168 atoms; the film is strained by +3.9% and +3.2% in the plane and −2.3% along its normal", "values": {"valence_offset_eV": 0.86, "conduction_offset_eV": 0.28, "work_of_separation_J_per_m2": 1.01, "shortest_distance_across_A": 1.72, "interface_dipole_eV": -1.44, "alignment": "staggered (type II), with the lower conduction edge in Ag₂O₃ and the higher valence edge in InSe"}, "standard_errors": {}, "definitions": {"valence_offset_eV": "The film's valence edge less the substrate's.", "conduction_offset_eV": "The film's conduction edge less the substrate's.", "work_of_separation_J_per_m2": "The energy to part the interface into two relaxed slabs, with the film still strained.", "shortest_distance_across_A": "The shortest distance between an atom of the substrate and one of the film.", "interface_dipole_eV": "How far joining raises the film's levels against the substrate's, from where a common vacuum level puts them."}, "search": ["the learned potential PET-MAD, with D3's dispersion, relaxed 32 placings, and has a work of separation of 1.12 J/m² for this one", "Ag₂O₃ ends, before relaxing and in one cell of its face, in O, Ag at 0.7 Å, AgO₂ at 1.4 Å, AgO₂ at 2.7 Å (the cut goes through a plane of O₂, and leaves it partly filled, with O)", "InSe ends, before relaxing and in one cell of its face, in Se, In at 1.3 Å"], "other_endings": [], "bonding": "shortest distance across 1.72 Å (Se–O, the film's atom first); contacts within 1.17 times their covalent radii and 0.7 Å of both atoms' shortest: Se–O 5.0 per nm² at 1.72–1.78 Å, In–O 3.3 per nm² at 2.16–2.24 Å, Se–Ag 3.3 per nm² at 2.45–2.82 Å", "structure": {"cell_A": [[7.242, 0.0, 0.0], [0.0, 8.309, 0.0], [0.0, 0.0, 61.44]], "symbols": "O Ag O Ag O O Ag O Ag O O Ag O Ag O O Ag O Ag O O Ag O Ag O O Ag O Ag O O Ag O Ag O O Ag O Ag O O Ag O Ag O O Ag O Ag O O Ag O Ag O O Ag O Ag O O Ag O Ag O O Ag O Ag O O Ag O Ag O O Ag O Ag O O Ag O Ag O O Ag O Ag O O Ag O Ag O O Ag O Ag O O Ag O Ag O O Ag O Ag O O Ag O Ag O O Ag O Ag O Se In In Se Se In In Se Se In In Se Se In In Se Se In In Se Se In In Se Se In In Se Se In In Se Se In In Se Se In In Se Se In In Se Se In In Se", "substrate_atoms": 120, "positions_from_the_learned_potential_A": [[3.3, 2.69, 6.96], [1.52, 2.51, 7.67], [1.36, 4.85, 8.26], [1.6, 6.9, 8.51], [2.19, 0.57, 8.44], [0.46, 2.49, 9.59], [7.22, 4.43, 9.64], [3.27, 6.42, 9.77], [2.68, 1.22, 10.29], [1.44, 8.16, 11.0], [2.31, 4.09, 11.1], [2.73, 6.85, 11.71], [3.2, 1.68, 12.24], [0.0, 3.65, 12.49], [0.49, 5.61, 12.54], [2.3, 7.49, 13.6], [1.81, 1.15, 13.65], [1.4, 3.11, 13.88], [0.91, 6.24, 14.4], [3.28, 4.9, 15.1], [0.56, 0.75, 15.1], [0.91, 3.56, 15.79], [1.4, 6.69, 16.32], [1.81, 0.34, 16.55], [2.3, 2.31, 16.6], [0.49, 4.19, 17.66], [0.0, 6.16, 17.71], [3.21, 8.12, 17.94], [2.72, 2.94, 18.47], [1.47, 1.6, 19.16], [2.37, 5.75, 19.16], [2.72, 0.26, 19.86], [3.21, 3.39, 20.39], [0.0, 5.35, 20.62], [0.49, 7.32, 20.67], [2.3, 0.89, 21.73], [1.81, 2.86, 21.78], [1.4, 4.81, 22.01], [0.91, 7.95, 22.54], [3.28, 6.61, 23.23], [0.56, 2.45, 23.23], [0.91, 5.27, 23.93], [1.4, 0.09, 24.45], [1.81, 2.05, 24.68], [2.3, 4.02, 24.73], [0.52, 5.9, 25.79], [7.23, 7.86, 25.83], [3.22, 1.5, 26.05], [2.71, 4.65, 26.63], [1.44, 3.3, 27.32], [2.27, 7.46, 27.22], [2.72, 1.91, 27.98], [3.04, 5.12, 28.58], [7.06, 7.19, 28.84], [0.34, 0.78, 28.81], [2.47, 2.56, 29.87], [1.15, 4.13, 29.49], [0.96, 6.9, 30.65], [0.64, 1.5, 30.79], [1.06, 4.67, 32.2], [6.92, 2.69, 6.96], [5.14, 2.51, 7.67], [4.98, 4.85, 8.26], [5.22, 6.9, 8.51], [5.81, 0.57, 8.44], [4.08, 2.49, 9.59], [3.59, 4.43, 9.64], [6.89, 6.42, 9.77], [6.3, 1.22, 10.29], [5.07, 8.16, 11.0], [5.93, 4.09, 11.1], [6.35, 6.85, 11.71], [6.82, 1.68, 12.24], [3.63, 3.65, 12.49], [4.11, 5.61, 12.54], [5.92, 7.49, 13.6], [5.44, 1.15, 13.65], [5.02, 3.11, 13.88], [4.53, 6.24, 14.4], [6.9, 4.9, 15.1], [4.18, 0.75, 15.1], [4.53, 3.56, 15.79], [5.02, 6.69, 16.32], [5.44, 0.34, 16.55], [5.92, 2.31, 16.6], [4.11, 4.19, 17.66], [3.63, 6.16, 17.71], [6.83, 8.12, 17.94], [6.34, 2.94, 18.47], [5.09, 1.6, 19.16], [5.99, 5.75, 19.16], [6.34, 0.26, 19.86], [6.83, 3.39, 20.39], [3.63, 5.35, 20.62], [4.11, 7.32, 20.67], [5.92, 0.89, 21.73], [5.44, 2.86, 21.78], [5.02, 4.81, 22.01], [4.53, 7.95, 22.54], [6.9, 6.61, 23.23], [4.18, 2.45, 23.23], [4.53, 5.27, 23.93], [5.02, 0.09, 24.45], [5.44, 2.05, 24.68], [5.92, 4.02, 24.73], [4.11, 5.88, 25.8], [3.58, 7.85, 25.81], [6.8, 1.51, 26.09], [6.32, 4.71, 26.61], [5.03, 3.43, 27.33], [5.96, 7.4, 27.24], [6.25, 2.03, 27.98], [6.79, 5.21, 28.62], [3.5, 7.06, 28.71], [4.08, 0.66, 28.75], [5.97, 2.76, 29.85], [5.14, 4.63, 29.88], [4.75, 6.56, 30.19], [4.29, 1.44, 30.71], [4.76, 4.47, 32.17], [4.18, 3.59, 54.48], [5.39, 5.67, 53.3], [5.4, 5.67, 50.49], [4.19, 3.59, 49.31], [5.4, 5.67, 46.22], [4.19, 3.59, 45.03], [4.19, 3.59, 42.24], [5.4, 5.67, 41.05], [4.19, 3.59, 37.96], [5.41, 5.66, 36.68], [5.39, 5.76, 33.69], [3.94, 2.97, 32.7], [4.18, 7.74, 54.48], [5.39, 1.51, 53.3], [5.4, 1.52, 50.49], [4.19, 7.75, 49.31], [5.4, 1.52, 46.22], [4.19, 7.75, 45.03], [4.19, 7.74, 42.24], [5.4, 1.51, 41.05], [4.19, 7.74, 37.96], [5.39, 1.5, 36.89], [5.35, 1.3, 34.19], [4.18, 7.85, 32.61], [0.56, 5.66, 54.48], [1.77, 7.74, 53.3], [1.78, 7.75, 50.49], [0.57, 5.67, 49.31], [1.78, 7.75, 46.22], [0.57, 5.67, 45.03], [0.57, 5.67, 42.24], [1.78, 7.74, 41.05], [0.57, 5.66, 37.96], [1.79, 7.72, 36.81], [1.99, 7.71, 34.05], [0.52, 6.35, 32.21], [0.56, 1.51, 54.48], [1.77, 3.59, 53.3], [1.78, 3.59, 50.49], [0.57, 1.52, 49.31], [1.78, 3.59, 46.22], [0.57, 1.52, 45.03], [0.57, 1.51, 42.24], [1.78, 3.59, 41.05], [0.57, 1.51, 37.96], [1.78, 3.63, 36.79], [1.7, 3.75, 33.98], [0.54, 1.49, 33.22]], "relaxed_positions_A": [[3.3, 2.69, 6.96], [1.52, 2.51, 7.67], [1.36, 4.85, 8.26], [1.6, 6.9, 8.51], [2.19, 0.57, 8.44], [0.46, 2.49, 9.59], [7.22, 4.43, 9.64], [3.27, 6.42, 9.77], [2.68, 1.22, 10.29], [1.44, 8.16, 11.0], [2.31, 4.09, 11.1], [2.73, 6.85, 11.71], [3.2, 1.68, 12.24], [0.0, 3.65, 12.49], [0.49, 5.61, 12.54], [2.3, 7.49, 13.6], [1.81, 1.15, 13.65], [1.4, 3.11, 13.88], [0.91, 6.24, 14.4], [3.28, 4.9, 15.1], [0.56, 0.75, 15.1], [0.91, 3.56, 15.79], [1.4, 6.69, 16.32], [1.81, 0.34, 16.55], [2.3, 2.31, 16.6], [0.49, 4.19, 17.66], [0.0, 6.16, 17.71], [3.21, 8.12, 17.94], [2.72, 2.94, 18.47], [1.47, 1.6, 19.16], [2.37, 5.75, 19.16], [2.72, 0.26, 19.86], [3.21, 3.39, 20.39], [0.0, 5.35, 20.62], [0.49, 7.32, 20.67], [2.3, 0.89, 21.73], [1.81, 2.86, 21.78], [1.4, 4.81, 22.01], [0.91, 7.95, 22.54], [3.28, 6.61, 23.23], [0.56, 2.45, 23.23], [0.91, 5.27, 23.93], [1.4, 0.09, 24.45], [1.81, 2.05, 24.68], [2.3, 4.02, 24.73], [0.52, 5.9, 25.79], [7.24, 7.87, 25.82], [3.21, 1.5, 26.07], [2.76, 4.65, 26.63], [1.5, 3.32, 27.44], [2.35, 7.46, 27.27], [2.79, 1.89, 28.0], [3.17, 5.13, 28.53], [7.22, 7.19, 28.74], [0.38, 0.8, 28.76], [2.52, 2.57, 29.9], [1.21, 4.08, 29.47], [1.3, 7.07, 30.36], [0.58, 1.44, 30.8], [1.27, 4.76, 31.69], [6.92, 2.69, 6.96], [5.14, 2.51, 7.67], [4.98, 4.85, 8.26], [5.22, 6.9, 8.51], [5.81, 0.57, 8.44], [4.08, 2.49, 9.59], [3.59, 4.43, 9.64], [6.89, 6.42, 9.77], [6.3, 1.22, 10.29], [5.07, 8.16, 11.0], [5.93, 4.09, 11.1], [6.35, 6.85, 11.71], [6.82, 1.68, 12.24], [3.63, 3.65, 12.49], [4.11, 5.61, 12.54], [5.92, 7.49, 13.6], [5.44, 1.15, 13.65], [5.02, 3.11, 13.88], [4.53, 6.24, 14.4], [6.9, 4.9, 15.1], [4.18, 0.75, 15.1], [4.53, 3.56, 15.79], [5.02, 6.69, 16.32], [5.44, 0.34, 16.55], [5.92, 2.31, 16.6], [4.11, 4.19, 17.66], [3.63, 6.16, 17.71], [6.83, 8.12, 17.94], [6.34, 2.94, 18.47], [5.09, 1.6, 19.16], [5.99, 5.75, 19.16], [6.34, 0.26, 19.86], [6.83, 3.39, 20.39], [3.63, 5.35, 20.62], [4.11, 7.32, 20.67], [5.92, 0.89, 21.73], [5.44, 2.86, 21.78], [5.02, 4.81, 22.01], [4.53, 7.95, 22.54], [6.9, 6.61, 23.23], [4.18, 2.45, 23.23], [4.53, 5.27, 23.93], [5.02, 0.09, 24.45], [5.44, 2.05, 24.68], [5.92, 4.02, 24.73], [4.12, 5.88, 25.79], [3.61, 7.85, 25.83], [6.79, 1.53, 26.09], [6.36, 4.69, 26.61], [5.06, 3.44, 27.37], [5.98, 7.39, 27.24], [6.26, 2.02, 27.98], [6.88, 5.2, 28.62], [3.61, 7.04, 28.72], [4.12, 0.65, 28.83], [5.95, 2.68, 29.88], [5.25, 4.6, 29.92], [4.85, 6.52, 30.16], [4.19, 1.41, 30.81], [4.8, 4.34, 32.19], [3.96, 3.51, 54.45], [5.18, 5.59, 53.26], [5.18, 5.6, 50.45], [3.97, 3.52, 49.27], [5.19, 5.6, 46.18], [3.97, 3.52, 44.99], [3.97, 3.52, 42.2], [5.18, 5.59, 41.01], [3.97, 3.51, 37.92], [5.15, 5.58, 36.64], [5.67, 5.5, 33.79], [3.73, 3.02, 32.73], [3.96, 7.67, 54.45], [5.18, 1.44, 53.26], [5.18, 1.44, 50.45], [3.97, 7.67, 49.27], [5.19, 1.44, 46.18], [3.97, 7.67, 44.99], [3.97, 7.67, 42.2], [5.18, 1.44, 41.01], [3.97, 7.67, 37.92], [5.18, 1.44, 36.87], [5.23, 1.3, 34.16], [4.26, 7.64, 32.72], [0.34, 5.59, 54.45], [1.56, 7.67, 53.26], [1.56, 7.67, 50.45], [0.35, 5.6, 49.27], [1.56, 7.67, 46.18], [0.35, 5.6, 44.99], [0.35, 5.59, 42.2], [1.56, 7.67, 41.01], [0.35, 5.59, 37.92], [1.56, 7.64, 36.78], [1.9, 7.55, 33.96], [0.58, 6.4, 31.78], [0.34, 1.44, 54.45], [1.56, 3.52, 53.26], [1.56, 3.52, 50.45], [0.35, 1.44, 49.27], [1.56, 3.52, 46.18], [0.35, 1.44, 44.99], [0.35, 1.44, 42.2], [1.56, 3.52, 41.01], [0.35, 1.44, 37.92], [1.59, 3.55, 36.65], [1.14, 4.06, 33.81], [0.47, 1.5, 33.24]], "largest_force_eV_per_A": 0.038}, "notes_on_the_results": {"warnings": ["The slab of Ag₂O₃ carries a field, by which its levels are put 0.24 eV lower at the interface than in its middle. The values are less sure for that.", "Alone, the slab of Ag₂O₃ has states deep in its gap, as a face that isn't fully reconstructed does. Its bare levels, the dipole and the work may therefore be far from a real surface's, and so may the line-up where the crystals hardly bond.", "The joined cell has next to no gap in r²SCAN, so the offsets depend on how the states there are filled.", "The joined cell has rearranged, moving an atom of Se in InSe by 1.3 Å, and another search could end elsewhere.", "The crystals have begun to react or mix, and the values include that. These atoms have lost at least half of their shortest bonds to their own crystal, and are bonded to the other: 1 O of Ag₂O₃ (from Ag to Se)."]}, "run_times": ["structure search with the learned potential PET-MAD and D3 (168 atoms): 323 s on 16 vCPUs (AMD EPYC).", "r²SCAN+rVV10 potentials and edges of a bulk crystal in our DFT code, 2 runs (8 to 10 atoms): 8 to 10 s each on 16 vCPUs (Intel Xeon).", "HSE06 band edges of a bulk crystal in our DFT code, 2 runs (8 to 10 atoms): 14 to 29 s each on 16 vCPUs (Intel Xeon).", "r²SCAN+rVV10 relaxation of a slab in our DFT code, 3 runs (48 to 168 atoms): 40 to 1,767 s each on 16 vCPUs (Intel Xeon).", "r²SCAN+rVV10 single point of a slab in our DFT code, 3 runs (48 to 168 atoms): 41 to 498 s each on 16 vCPUs (AMD EPYC, Intel Xeon)."]}